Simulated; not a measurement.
{"reaction": "Ga(CH3)3 + SiH(CH3)3 → GaH(CH3)2 + Si(CH3)4", "what": "Exchange of ligands in the gas: CH3 on Ga changes places with H on the Si of SiH(CH3)3.", "about": "One reaction of two uncharged molecules in the gas. The first is a precursor for atomic layer or chemical vapour deposition, a fragment of one or the product of its earlier exchanges, and the other a co-reactant, etchant, by-product or radical that it may meet. Such reactions run where doses overlap, and are only analogues of those on a surface. The reaction was listed by rule, so the same pair may react faster in another way, and its molecules may never have been made. Each is taken as a monomer, though some, such as BH3 and many of Al's, dimerise. Formulas show which atoms are joined, and no multiple bonds.", "method": {"program": "PySCF 2.15.1, in Gaussian basis sets with density fitting. Elements beyond Kr have scalar-relativistic core potentials, and lighter ones no relativity.", "search": "The learned potential OrbMol-v2 searched each molecule's shapes, conformers and spins. It sought the path from random guesses with the bonds half made, and by drawing the free molecules together, and followed each saddle down on both sides. Isomers of one complex are taken to interconvert freely.", "structures": "The lowest few forms of each molecule and the lowest path's saddles were relaxed in ωB97X-D3(BJ), in def2-TZVP with def2-SVP on C and H. So were that path's intermediates, and the reactants' complex and the deepest one where the potential binds them by over 34 kJ/mol, in one whole spin. That functional also gave the harmonic vibrations (by finite differences), the dipoles, the Mayer bond orders and the Hirshfeld charges, whose free atoms are spherical, spin-restricted Hartree–Fock ones.", "energies": "Single points on those structures in def2-TZVPD, with no counterpoise correction. ωB97M-V is the main method, and each molecule has the spin that is lowest in it. Open shells are unrestricted, and so is a singlet saddle, pair's complex or molecule with a partly filled d shell, where ωB97X-D3(BJ) finds that lower. Those states were tested for stability only in that functional, from which the others start. The d⁰ molecules of Cr, Ru and Os were tested too, unless a doubt says otherwise, but are taken as open shells only where all four functionals prefer that by 8 kJ/mol or more, since exact exchange favours it. Other singlet molecules are restricted and untested. r²SCAN has no exact exchange, and usually puts barriers too low. Spin–orbit coupling is left out, but for the levels of free O, OH and halogen atoms, which are from separate first-order PBE0 runs in our DFT code.", "CCSD(T)": "On restricted Hartree–Fock orbitals with a frozen core, in def2-TZVPP, plus MP2's change on going to def2-QZVPP. It isn't extrapolated to a complete basis. Transition metals' outer s and p shells, and the d shells of Ga to Br and In to I, are correlated in these valence bases with no counterpoise correction, which overbinds their saddles and complexes (by up to 26 kJ/mol, or 39%, in a few tests in MP2).", "thermal_terms": "Ideal gases at 1 bar, of rigid rotors with unscaled harmonic vibrations, each in one conformer. The entropy of modes under about 100 cm⁻¹ is damped by Grimme's formula. All the methods share these terms.", "rates": "Transition-state theory from the free reactants over each saddle, with Eckart's tunnelling. That is in series with their meeting, as hard spheres 5 Å across, and with the products' parting, by detailed balance with such a meeting (or for a single product, with its falling apart at kT/h). They're forward rates, in the limit of high pressure, with any complex in a steady state. An error of 10 kJ/mol changes one eightfold at 300 °C. The shared entropies' error can be tenfold too, and isn't in the spread."}, "known_errors": ["Against measurements on small molecules, ωB97M-V missed three of our five marks. Its reaction enthalpies are off by 7 kJ/mol on average (8%) in 27 cases with no transition metal, which passed, and by 20 (24%) in 14 with one, which missed. Its 16 rates of abstraction are off threefold on average, which passed. Its 12 other rates are off twentyfold, and their changes between like cases by 106%, which missed. The worst are its only two of transition metals: Ti(NMe2)4 with NH3 is ten million times too slow, for no known reason, and Fe(CO)4 with H2, which changes spin, 20,000 times too fast. Its 20 activation energies are off by 7 kJ/mol (42%), which missed. In that order CCSD(T), which lacks that Ti case, is off by 6%, 16%, elevenfold, eightfold and 21%. Four more cases have no calculated rate. Nearly all the rates are of silanes and germanes, and none is of Mo, W, Ru, Rh or Ir, nor of an exchange between centres, a silylation, an addition to an oxo or a transfer of O.", "In 47 random cases with a rate, most of them small, a separate search from other random starts gave one over ten times higher in 1 (2%), by 300,000 times, and over ten times lower in 2.", "DFT refines only the potential's lowest saddle for a stage, unless that fails. "], "molecules": {"Ga(CH3)3": {"spin": "singlet", "reacting_bonds": ["Ga–C 1.97 Å, order 1.03"], "charges_e": ["Ga +0.52"], "dipole_D": 0.0, "symmetry_number": 6}, "SiH(CH3)3": {"spin": "singlet", "reacting_bonds": ["Si–H 1.49 Å, order 0.94"], "charges_e": ["Si +0.36"], "dipole_D": 0.64, "symmetry_number": 3}, "GaH(CH3)2": {"spin": "singlet", "reacting_bonds": ["Ga–H 1.58 Å, order 0.94"], "charges_e": ["Ga +0.47"], "dipole_D": 0.68, "symmetry_number": 2}, "Si(CH3)4": {"spin": "singlet", "reacting_bonds": ["Si–C 1.88 Å, order 1.12"], "charges_e": ["Si +0.39"], "dipole_D": 0.0, "symmetry_number": 12}}, "reaction_enthalpy_at_298_K_kJ_mol": {"ωB97M-V": -15.4, "PW6B95-D3(BJ)": -12.7, "PBE0-D3(BJ)": -14.4, "r²SCAN-D4": -14.5, "CCSD(T)": -9.6, "range": "5.8 kJ/mol, 44% of their mean size", "signs": "agree"}, "of_which_zero_point_kJ_mol": -1.1, "reaction_entropy_at_298_K_J_mol_K": -15.6, "ωB97M-V_reaction_free_energy_at_1_bar_kJ_mol": {"100 °C": -9.9, "200 °C": -9.0, "300 °C": -8.2, "400 °C": -7.4}, "paths": [{"whole_spin": "singlet", "tries": 128, "path": "The lowest found. A lower one may exist.", "stages": [{"saddle_between": "the reactants' complex and the products' complex, by descents on the potential, whose saddle is like this one", "imaginary_mode_cm-1": "257i", "enthalpy_over_the_free_reactants_at_298_K_kJ_mol": {"ωB97M-V": 114.6, "PW6B95-D3(BJ)": 111.4, "PBE0-D3(BJ)": 104.7, "r²SCAN-D4": 101.7, "range": "12.9 kJ/mol, 12% of their mean size", "signs": "agree"}, "of_which_zero_point_kJ_mol": 9.9, "entropy_at_298_K_J_mol_K": -189.4, "parting": ["Ga–C 2.10 Å, order 0.66", "Si–H 1.70 Å, order 0.44"], "forming": ["Ga–H 1.66 Å, order 0.43", "Si–C 2.44 Å, order 0.42"], "other_bonds_between_the_two": ["Ga–Si 2.68 Å, order 0.27"], "charge_on_the_first_reactants_atoms_e": -0.06, "structure_Å": "Ga 0.00 0.00 0.00; C -0.16 -2.08 0.17; H 0.57 -2.69 0.72; H -0.67 -2.70 -0.58; H -0.94 -1.83 0.92; C -1.63 0.65 -0.90; H -1.82 0.11 -1.84; H -2.51 0.50 -0.25; H -1.57 1.73 -1.13; C 0.78 0.67 1.68; H 1.71 0.15 1.93; H 1.00 1.75 1.63; H 0.08 0.52 2.52; C 3.30 -1.18 -0.85; H 4.04 -1.93 -1.17; H 3.29 -1.16 0.26; H 3.62 -0.18 -1.18; Si 1.58 -1.59 -1.47; H 1.21 0.04 -1.13; C 1.11 -1.16 -3.23; H 1.48 -0.17 -3.52; H 1.48 -1.91 -3.95; H 0.01 -1.13 -3.32; C 1.62 -3.49 -1.52; H 2.41 -3.73 -2.26; H 0.68 -3.94 -1.88; H 1.90 -3.96 -0.57"}]}], "rates": {"°C": [100, 200, 300, 400], "log10_rate_constant_cm3_per_molecule_and_s": {"ωB97M-V": [-32.3, -28.8, -26.4, -24.7], "PW6B95-D3(BJ)": [-31.9, -28.4, -26.1, -24.5], "PBE0-D3(BJ)": [-30.9, -27.7, -25.5, -23.9], "r²SCAN-D4": [-30.5, -27.3, -25.2, -23.7], "range": [1.8, 1.5, 1.2, 1.0]}, "ωB97M-V_log10_chance_per_collision": [-22.9, -19.3, -17.0, -15.4], "ωB97M-V_limited_at_300_°C_by": "a saddle", "ωB97M-V_tunnelling_factor_at_the_highest_saddle": [1.0, 1.0, 1.0, 1.0]}, "run_times": ["search over shapes, conformers and spins, with the learned potential OrbMol-v2, 4 runs (10 to 17 atoms): 16 to 30 s each on 4 vCPUs (AMD EPYC, Intel Xeon).", "ωB97X-D3(BJ) relaxations and vibrations, and single points in four functionals, in PySCF, 3 runs (10 to 14 atoms): 181 to 341 s each on 4 vCPUs (AMD EPYC, Intel Xeon).", "ωB97X-D3(BJ) relaxations and vibrations, and single points in four functionals, in PySCF (17 atoms): 282 s on 8 vCPUs (AMD EPYC).", "search for a reaction's path, with the learned potential OrbMol-v2, 2 runs (27 atoms): 1,066 to 1,074 s each on 16 vCPUs (AMD EPYC).", "ωB97X-D3(BJ) saddle search and vibrations, and single points in four functionals, in PySCF (27 atoms): 1,672 s on 8 vCPUs (AMD EPYC).", "CCSD(T) in a triple-zeta basis, and MP2 in that and a quadruple-zeta one, in PySCF, 3 runs (10 to 14 atoms): 109 to 567 s each on 8 vCPUs (Intel Xeon).", "CCSD(T) in a triple-zeta basis, and MP2 in that and a quadruple-zeta one, in PySCF (17 atoms): 1,135 s on 16 vCPUs (AMD EPYC)."]}